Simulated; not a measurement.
{"series": "Clusters of 5 atoms on bare α-Al₂O₃(0001)", "what_changes": "the metal", "about": "These values are gathered from the members' own records, and the series may have further members that aren't given here. A pair of members is compared in the methods that have both. The methods disagree on it if two put it in opposite orders, each by more than any stated margin, and it's otherwise too close to tell if one is within that margin. Signs are counted likewise. A percentage is null where the mean size is within the margin. Agreement between methods doesn't show that they're right.", "quantities": [{"quantity": "heaped less flat, for the whole cluster (positive if flat is lower), in eV", "methods_and_checks": ["Slab DFT in our DFT code, on the lowest flat and heaped clusters that a search with learned potentials and DFT found. Each semilocal method relaxed those, and any hybrid's or VASP's values are single points. A positive binding is a gain. One that breaks or much stretches a bond of the slab counts as reacted, and is used only where no other was found, or where most clusters react. A cluster is heaped if an atom sits on top of others, or stands over 1.2 Å above one and clearly further from the slab, so an upright one counts. Any other is called flat, and can be tilted, puckered or even three-dimensional. Either may be a saddle. This method missed our own marks against measurements. In r²SCAN+rVV10, dimers' binding on metals had a median error of 47% (0.09 eV; always guessing the measured median gives 34%), too strong in 6 of 14, with the right sign in 10 of 11 changes over 0.1 eV. Lone atoms' binding, nearly all on metals, had a median error of 26% (0.53 eV; always guessing the measured median gives 15%), too strong in 21 of 26, with the right sign in 48 of 62 changes over 0.1 eV. Whether the flat cluster of six is the lower gave the observed wetting in 50 of 59 pairs, and wrongly said 'wets' in 9 and 'does not wet' in 0, while guessing that metals alone are wetted gets 50. No nitride, silica or passivated face was among these. The search can miss a form's lowest cluster, and the slab, its mesh or a sheet's cell can be too small. A search of twice the effort from another seed, on 25 random pairs whose surface mostly stays intact, ended over 0.1 eV lower for 8 of 129 structures and as much higher for 1 (by at most 1.2 eV, or 11% of that one's binding against free atoms). It found 6 forms that the first hadn't, and missed 3. With a denser mesh (and a metal one layer thicker) or a wider sheet, the binding per atom of 12 clusters of four against free atoms moved by at most 0.09 eV (2%). Heaped less flat moved by at most 0.11 eV (10% of its mean size), but for one case whose new search missed the lowest heap, by 2.0 eV."], "members": [{"member": "Ag", "note": "Its flat form's atoms differ in height by 1.2 Å, so that form isn't a level layer.", "r²SCAN+rVV10": 0.27, "PBEsol": 0.28, "rev-vdW-DF2": 0.27}, {"member": "Al", "note": "Its flat form's atoms differ in height by 1.9 Å, so that form isn't a level layer.", "r²SCAN+rVV10": -0.08, "PBEsol": -0.14, "rev-vdW-DF2": -0.1}, {"member": "Au", "note": "Its flat form's atoms differ in height by 1.3 Å, so that form isn't a level layer.", "r²SCAN+rVV10": 0.11, "PBEsol": 0.05, "rev-vdW-DF2": 0.14}, {"member": "Bi", "note": "Its flat form's atoms differ in height by 1.1 Å, so that form isn't a level layer.", "r²SCAN+rVV10": -0.04, "PBEsol": -0.24, "rev-vdW-DF2": -0.04}, {"member": "Cu", "note": "Its flat form's atoms differ in height by 1.4 Å, so that form isn't a level layer.", "r²SCAN+rVV10": 0.35, "PBEsol": 0.3, "rev-vdW-DF2": 0.31}, {"member": "In", "note": "Its flat form's atoms differ in height by 1.5 Å, so that form isn't a level layer.", "r²SCAN+rVV10": 0.53, "PBEsol": 0.35, "rev-vdW-DF2": 0.61}, {"member": "Ir", "note": "Its flat form's atoms differ in height by 1.3 Å, so that form isn't a level layer. Its own record lists doubts.", "r²SCAN+rVV10": -0.21, "PBEsol": -0.16, "rev-vdW-DF2": -0.13}, {"member": "Mg", "r²SCAN+rVV10": 0.44, "PBEsol": 0.42, "rev-vdW-DF2": 0.4}, {"member": "Mo", "note": "Its flat form's atoms differ in height by 1.6 Å, so that form isn't a level layer. Its own record lists doubts.", "r²SCAN+rVV10": -0.23, "PBEsol": -0.47, "rev-vdW-DF2": -0.43}, {"member": "Nb", "note": "Its flat form's atoms differ in height by 1.8 Å, so that form isn't a level layer. Its own record lists doubts.", "r²SCAN+rVV10": 0.2, "PBEsol": 0.07, "rev-vdW-DF2": -0.02}, {"member": "Ni", "note": "Its flat form's atoms differ in height by 1.5 Å, so that form isn't a level layer. Its own record lists doubts.", "r²SCAN+rVV10": 0.94, "PBEsol": 0.48, "rev-vdW-DF2": 0.46}, {"member": "Pd", "note": "Its flat form's atoms differ in height by 1.3 Å, so that form isn't a level layer. Its own record lists doubts.", "r²SCAN+rVV10": -0.03, "PBEsol": -0.1, "rev-vdW-DF2": -0.16}, {"member": "Pt", "note": "Its flat form's atoms differ in height by 1.4 Å, so that form isn't a level layer. Its own record lists doubts.", "r²SCAN+rVV10": 0.09, "PBEsol": -0.05, "rev-vdW-DF2": -0.15}, {"member": "Re", "note": "Its flat form's atoms differ in height by 1.5 Å, so that form isn't a level layer. Its own record lists doubts.", "r²SCAN+rVV10": -0.27, "PBEsol": -0.7, "rev-vdW-DF2": -0.63}, {"member": "Rh", "note": "Its flat form's atoms differ in height by 1.4 Å, so that form isn't a level layer.", "r²SCAN+rVV10": 0.37, "PBEsol": 0.26, "rev-vdW-DF2": 0.23}, {"member": "Ru", "note": "Its flat form's atoms differ in height by 1.5 Å, so that form isn't a level layer. Its own record lists doubts.", "r²SCAN+rVV10": 0.25, "PBEsol": -0.37, "rev-vdW-DF2": -0.32}, {"member": "Sb", "note": "Its flat form's atoms differ in height by 1.2 Å, so that form isn't a level layer.", "r²SCAN+rVV10": 0.16, "PBEsol": 0.0, "rev-vdW-DF2": 0.14}, {"member": "Sn", "note": "Its flat form's atoms differ in height by 1.9 Å, so that form isn't a level layer. Its own record lists doubts.", "r²SCAN+rVV10": 0.06, "PBEsol": 0.06, "rev-vdW-DF2": 0.09}, {"member": "Ta", "note": "Its flat form's atoms differ in height by 1.8 Å, so that form isn't a level layer.", "r²SCAN+rVV10": 0.02, "PBEsol": -0.27, "rev-vdW-DF2": -0.26}, {"member": "W", "note": "Its flat form's atoms differ in height by 1.6 Å, so that form isn't a level layer. Its own record lists doubts.", "r²SCAN+rVV10": -0.79, "PBEsol": -0.81, "rev-vdW-DF2": -0.78}, {"member": "Zn", "note": "Its flat form's atoms differ in height by 1.4 Å, so that form isn't a level layer. Its own record lists doubts.", "r²SCAN+rVV10": 0.06, "PBEsol": 0.11, "rev-vdW-DF2": -0.13}], "agreement": {"margin": 0.05, "all methods": {"on_each_member's_sign": {"agree": 12, "disagree": 3, "too_close_to_tell": 6}, "on_each_pair's_order": {"agree": 155, "disagree": 26, "too_close_to_tell": 29}}, "PBEsol against r²SCAN+rVV10": {"on_each_member's_sign": {"agree": 14, "disagree": 1, "too_close_to_tell": 6}, "on_each_pair's_order": {"agree": 165, "disagree": 16, "too_close_to_tell": 29}, "mean_difference": -0.149, "mean_absolute_difference_as_percent_of_the_mean_size": 60.9, "mean_absolute_difference_in_changes_between_members_as_percent_of_their_mean_size": 50.3}, "rev-vdW-DF2 against r²SCAN+rVV10": {"on_each_member's_sign": {"agree": 14, "disagree": 3, "too_close_to_tell": 4}, "on_each_pair's_order": {"agree": 161, "disagree": 18, "too_close_to_tell": 31}, "mean_difference": -0.129, "mean_absolute_difference_as_percent_of_the_mean_size": 57.5, "mean_absolute_difference_in_changes_between_members_as_percent_of_their_mean_size": 52.7}}}, {"quantity": "binding per atom, against lone adatoms, in eV", "methods_and_checks": ["Slab DFT in our DFT code, on the lowest flat and heaped clusters that a search with learned potentials and DFT found. Each semilocal method relaxed those, and any hybrid's or VASP's values are single points. A positive binding is a gain. One that breaks or much stretches a bond of the slab counts as reacted, and is used only where no other was found, or where most clusters react. A cluster is heaped if an atom sits on top of others, or stands over 1.2 Å above one and clearly further from the slab, so an upright one counts. Any other is called flat, and can be tilted, puckered or even three-dimensional. Either may be a saddle. This method missed our own marks against measurements. In r²SCAN+rVV10, dimers' binding on metals had a median error of 47% (0.09 eV; always guessing the measured median gives 34%), too strong in 6 of 14, with the right sign in 10 of 11 changes over 0.1 eV. Lone atoms' binding, nearly all on metals, had a median error of 26% (0.53 eV; always guessing the measured median gives 15%), too strong in 21 of 26, with the right sign in 48 of 62 changes over 0.1 eV. Whether the flat cluster of six is the lower gave the observed wetting in 50 of 59 pairs, and wrongly said 'wets' in 9 and 'does not wet' in 0, while guessing that metals alone are wetted gets 50. No nitride, silica or passivated face was among these. The search can miss a form's lowest cluster, and the slab, its mesh or a sheet's cell can be too small. A search of twice the effort from another seed, on 25 random pairs whose surface mostly stays intact, ended over 0.1 eV lower for 8 of 129 structures and as much higher for 1 (by at most 1.2 eV, or 11% of that one's binding against free atoms). It found 6 forms that the first hadn't, and missed 3. With a denser mesh (and a metal one layer thicker) or a wider sheet, the binding per atom of 12 clusters of four against free atoms moved by at most 0.09 eV (2%). Heaped less flat moved by at most 0.11 eV (10% of its mean size), but for one case whose new search missed the lowest heap, by 2.0 eV."], "members": [{"member": "Ag", "note": "Its flat form's atoms differ in height by 1.2 Å, so that form isn't a level layer.", "r²SCAN+rVV10": 1.19, "PBEsol": 1.31, "rev-vdW-DF2": 1.15}, {"member": "Al", "note": "Its flat form's atoms differ in height by 1.9 Å, so that form isn't a level layer.", "r²SCAN+rVV10": 0.41, "PBEsol": 0.54, "rev-vdW-DF2": 0.38}, {"member": "Au", "note": "Its flat form's atoms differ in height by 1.3 Å, so that form isn't a level layer.", "r²SCAN+rVV10": 1.32, "PBEsol": 1.46, "rev-vdW-DF2": 1.27}, {"member": "Bi", "note": "Its flat form's atoms differ in height by 1.1 Å, so that form isn't a level layer.", "r²SCAN+rVV10": 1.31, "PBEsol": 1.51, "rev-vdW-DF2": 1.33}, {"member": "Cu", "note": "Its flat form's atoms differ in height by 1.4 Å, so that form isn't a level layer.", "r²SCAN+rVV10": 1.34, "PBEsol": 1.48, "rev-vdW-DF2": 1.32}, {"member": "In", "note": "Its flat form's atoms differ in height by 1.5 Å, so that form isn't a level layer.", "r²SCAN+rVV10": 0.48, "PBEsol": 0.59, "rev-vdW-DF2": 0.48}, {"member": "Ir", "note": "Its flat form's atoms differ in height by 1.3 Å, so that form isn't a level layer. Its own record lists doubts.", "r²SCAN+rVV10": 2.58, "PBEsol": 2.92, "rev-vdW-DF2": 2.65}, {"member": "Mg", "r²SCAN+rVV10": 0.17, "PBEsol": 0.4, "rev-vdW-DF2": 0.29}, {"member": "Mo", "note": "Its flat form's atoms differ in height by 1.6 Å, so that form isn't a level layer. Its own record lists doubts.", "r²SCAN+rVV10": 2.24, "PBEsol": 3.02, "rev-vdW-DF2": 2.81}, {"member": "Nb", "note": "Its flat form's atoms differ in height by 1.8 Å, so that form isn't a level layer. Its own record lists doubts.", "r²SCAN+rVV10": 1.64, "PBEsol": 2.17, "rev-vdW-DF2": 1.97}, {"member": "Ni", "note": "Its flat form's atoms differ in height by 1.5 Å, so that form isn't a level layer. Its own record lists doubts.", "r²SCAN+rVV10": 1.31, "PBEsol": 1.69, "rev-vdW-DF2": 1.5}, {"member": "Pd", "note": "Its flat form's atoms differ in height by 1.3 Å, so that form isn't a level layer. Its own record lists doubts.", "r²SCAN+rVV10": 1.02, "PBEsol": 1.1, "rev-vdW-DF2": 0.94}, {"member": "Pt", "note": "Its flat form's atoms differ in height by 1.4 Å, so that form isn't a level layer. Its own record lists doubts.", "r²SCAN+rVV10": 1.77, "PBEsol": 1.89, "rev-vdW-DF2": 1.68}, {"member": "Re", "note": "Its flat form's atoms differ in height by 1.5 Å, so that form isn't a level layer. Its own record lists doubts.", "r²SCAN+rVV10": 3.12, "PBEsol": 4.14, "rev-vdW-DF2": 3.8}, {"member": "Rh", "note": "Its flat form's atoms differ in height by 1.4 Å, so that form isn't a level layer.", "r²SCAN+rVV10": 1.54, "PBEsol": 1.87, "rev-vdW-DF2": 1.66}, {"member": "Ru", "note": "Its flat form's atoms differ in height by 1.5 Å, so that form isn't a level layer. Its own record lists doubts.", "r²SCAN+rVV10": 2.19, "PBEsol": 2.79, "rev-vdW-DF2": 2.51}, {"member": "Sb", "note": "Its flat form's atoms differ in height by 1.2 Å, so that form isn't a level layer.", "r²SCAN+rVV10": 1.38, "PBEsol": 1.52, "rev-vdW-DF2": 1.36}, {"member": "Sn", "note": "Its flat form's atoms differ in height by 1.9 Å, so that form isn't a level layer. Its own record lists doubts.", "r²SCAN+rVV10": 1.1, "PBEsol": 1.13, "rev-vdW-DF2": 0.97}, {"member": "Ta", "note": "Its flat form's atoms differ in height by 1.8 Å, so that form isn't a level layer.", "r²SCAN+rVV10": 2.07, "PBEsol": 2.45, "rev-vdW-DF2": 2.25}, {"member": "Ti", "note": "Its own record lists doubts.", "r²SCAN+rVV10": 0.6, "PBEsol": 0.98, "rev-vdW-DF2": 0.85}, {"member": "W", "note": "Its flat form's atoms differ in height by 1.6 Å, so that form isn't a level layer. Its own record lists doubts.", "r²SCAN+rVV10": 2.95, "PBEsol": 3.5, "rev-vdW-DF2": 3.28}, {"member": "Zn", "note": "Its flat form's atoms differ in height by 1.4 Å, so that form isn't a level layer. Its own record lists doubts.", "r²SCAN+rVV10": 0.6, "PBEsol": 0.56, "rev-vdW-DF2": 0.25}], "agreement": {"margin": 0.04, "all methods": {"on_each_member's_sign": {"agree": 22, "disagree": 0}, "on_each_pair's_order": {"agree": 214, "disagree": 5, "too_close_to_tell": 12}}, "PBEsol against r²SCAN+rVV10": {"on_each_member's_sign": {"agree": 22, "disagree": 0}, "on_each_pair's_order": {"agree": 215, "disagree": 3, "too_close_to_tell": 13}, "mean_difference": 0.304, "mean_absolute_difference_as_percent_of_the_mean_size": 20.9, "mean_absolute_difference_in_changes_between_members_as_percent_of_their_mean_size": 30.8}, "rev-vdW-DF2 against r²SCAN+rVV10": {"on_each_member's_sign": {"agree": 22, "disagree": 0}, "on_each_pair's_order": {"agree": 214, "disagree": 5, "too_close_to_tell": 12}, "mean_difference": 0.108, "mean_absolute_difference_as_percent_of_the_mean_size": 12.3, "mean_absolute_difference_in_changes_between_members_as_percent_of_their_mean_size": 28.5}}}, {"quantity": "energy per atom over the bulk metal, in eV", "methods_and_checks": ["Slab DFT in our DFT code, on the lowest flat and heaped clusters that a search with learned potentials and DFT found. Each semilocal method relaxed those, and any hybrid's or VASP's values are single points. A positive binding is a gain. One that breaks or much stretches a bond of the slab counts as reacted, and is used only where no other was found, or where most clusters react. A cluster is heaped if an atom sits on top of others, or stands over 1.2 Å above one and clearly further from the slab, so an upright one counts. Any other is called flat, and can be tilted, puckered or even three-dimensional. Either may be a saddle. This method missed our own marks against measurements. In r²SCAN+rVV10, dimers' binding on metals had a median error of 47% (0.09 eV; always guessing the measured median gives 34%), too strong in 6 of 14, with the right sign in 10 of 11 changes over 0.1 eV. Lone atoms' binding, nearly all on metals, had a median error of 26% (0.53 eV; always guessing the measured median gives 15%), too strong in 21 of 26, with the right sign in 48 of 62 changes over 0.1 eV. Whether the flat cluster of six is the lower gave the observed wetting in 50 of 59 pairs, and wrongly said 'wets' in 9 and 'does not wet' in 0, while guessing that metals alone are wetted gets 50. No nitride, silica or passivated face was among these. The search can miss a form's lowest cluster, and the slab, its mesh or a sheet's cell can be too small. A search of twice the effort from another seed, on 25 random pairs whose surface mostly stays intact, ended over 0.1 eV lower for 8 of 129 structures and as much higher for 1 (by at most 1.2 eV, or 11% of that one's binding against free atoms). It found 6 forms that the first hadn't, and missed 3. With a denser mesh (and a metal one layer thicker) or a wider sheet, the binding per atom of 12 clusters of four against free atoms moved by at most 0.09 eV (2%). Heaped less flat moved by at most 0.11 eV (10% of its mean size), but for one case whose new search missed the lowest heap, by 2.0 eV."], "members": [{"member": "Ag", "note": "Its flat form's atoms differ in height by 1.2 Å, so that form isn't a level layer.", "r²SCAN+rVV10": 1.1, "PBEsol": 1.11, "rev-vdW-DF2": 0.96}, {"member": "Al", "note": "Its flat form's atoms differ in height by 1.9 Å, so that form isn't a level layer.", "r²SCAN+rVV10": 0.44, "PBEsol": 0.53, "rev-vdW-DF2": 0.34}, {"member": "Au", "note": "Its flat form's atoms differ in height by 1.3 Å, so that form isn't a level layer.", "r²SCAN+rVV10": 1.27, "PBEsol": 1.27, "rev-vdW-DF2": 1.08}, {"member": "Cu", "note": "Its flat form's atoms differ in height by 1.4 Å, so that form isn't a level layer.", "r²SCAN+rVV10": 1.39, "PBEsol": 1.39, "rev-vdW-DF2": 1.21}, {"member": "Ir", "note": "Its flat form's atoms differ in height by 1.3 Å, so that form isn't a level layer. Its own record lists doubts.", "r²SCAN+rVV10": 2.8, "PBEsol": 2.94, "rev-vdW-DF2": 2.72}, {"member": "Mg", "r²SCAN+rVV10": -0.05, "PBEsol": 0.02, "rev-vdW-DF2": -0.16}, {"member": "Mo", "note": "Its flat form's atoms differ in height by 1.6 Å, so that form isn't a level layer. Its own record lists doubts.", "r²SCAN+rVV10": 2.47, "PBEsol": 2.51, "rev-vdW-DF2": 2.37}, {"member": "Nb", "note": "Its flat form's atoms differ in height by 1.8 Å, so that form isn't a level layer. Its own record lists doubts.", "r²SCAN+rVV10": 1.95, "PBEsol": 2.04, "rev-vdW-DF2": 1.92}, {"member": "Ni", "note": "Its flat form's atoms differ in height by 1.5 Å, so that form isn't a level layer. Its own record lists doubts.", "r²SCAN+rVV10": 1.51, "PBEsol": 1.79, "rev-vdW-DF2": 1.6}, {"member": "Pd", "note": "Its flat form's atoms differ in height by 1.3 Å, so that form isn't a level layer. Its own record lists doubts.", "r²SCAN+rVV10": 1.58, "PBEsol": 1.64, "rev-vdW-DF2": 1.48}, {"member": "Pt", "note": "Its flat form's atoms differ in height by 1.4 Å, so that form isn't a level layer. Its own record lists doubts.", "r²SCAN+rVV10": 1.9, "PBEsol": 1.99, "rev-vdW-DF2": 1.79}, {"member": "Re", "note": "Its flat form's atoms differ in height by 1.5 Å, so that form isn't a level layer. Its own record lists doubts.", "r²SCAN+rVV10": 3.15, "PBEsol": 3.16, "rev-vdW-DF2": 2.97}, {"member": "Rh", "note": "Its flat form's atoms differ in height by 1.4 Å, so that form isn't a level layer.", "r²SCAN+rVV10": 2.14, "PBEsol": 2.33, "rev-vdW-DF2": 2.15}, {"member": "Ru", "note": "Its flat form's atoms differ in height by 1.5 Å, so that form isn't a level layer. Its own record lists doubts.", "r²SCAN+rVV10": 2.64, "PBEsol": 2.78, "rev-vdW-DF2": 2.61}, {"member": "Ta", "note": "Its flat form's atoms differ in height by 1.8 Å, so that form isn't a level layer.", "r²SCAN+rVV10": 2.43, "PBEsol": 2.42, "rev-vdW-DF2": 2.26}, {"member": "Ti", "note": "Its own record lists doubts.", "r²SCAN+rVV10": 0.9, "PBEsol": 1.23, "rev-vdW-DF2": 1.05}, {"member": "W", "note": "Its flat form's atoms differ in height by 1.6 Å, so that form isn't a level layer. Its own record lists doubts.", "r²SCAN+rVV10": 3.15, "PBEsol": 3.1, "rev-vdW-DF2": 2.92}, {"member": "Zn", "note": "Its flat form's atoms differ in height by 1.4 Å, so that form isn't a level layer. Its own record lists doubts.", "r²SCAN+rVV10": 0.7, "PBEsol": 0.73, "rev-vdW-DF2": 0.54}], "agreement": {"margin": 0.04, "all methods": {"on_each_member's_sign": {"agree": 17, "disagree": 0, "too_close_to_tell": 1}, "on_each_pair's_order": {"agree": 148, "disagree": 2, "too_close_to_tell": 3}}, "PBEsol against r²SCAN+rVV10": {"on_each_member's_sign": {"agree": 17, "disagree": 0, "too_close_to_tell": 1}, "on_each_pair's_order": {"agree": 148, "disagree": 2, "too_close_to_tell": 3}, "mean_difference": 0.0839, "mean_absolute_difference_as_percent_of_the_mean_size": 5.2, "mean_absolute_difference_in_changes_between_members_as_percent_of_their_mean_size": 10.2}, "rev-vdW-DF2 against r²SCAN+rVV10": {"on_each_member's_sign": {"agree": 18, "disagree": 0}, "on_each_pair's_order": {"agree": 148, "disagree": 2, "too_close_to_tell": 3}, "mean_difference": -0.0922, "mean_absolute_difference_as_percent_of_the_mean_size": 6.8, "mean_absolute_difference_in_changes_between_members_as_percent_of_their_mean_size": 10.1}}}]}